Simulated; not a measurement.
{"material": "R-3m CuAlO₂(01-12) on Amm2 BaTiO₃(100)", "family": "junctions of semiconductors and insulators", "design": {"substrate": "BaTiO3 Amm2", "film": "CuAlO2", "fit": 1}, "method": "One abrupt interface between two stoichiometric slabs in vacuum, at 0 K, with the film strained to the substrate. Indices are on the axes of each space group's standard setting. Each crystal was relaxed beforehand in r²SCAN+rVV10 in VASP. The learned potential PET-MAD ranked its faces and endings, and with D3 chose the arrangement, and but for magnetic metals and some other magnets set the film's thinning and inner displacements and each slab's far face, which DFT holds as they are. r²SCAN+rVV10 in our DFT code (PAW, 480 eV, dipole correction) relaxed up to 6 Å on each side of the interface, and the same atoms of each slab alone, for up to three pairs of endings. The values are those of the pair with the highest work of separation less the cost of its two cuts, which is the potential's less what the bare slabs gain in DFT. Band edges are those of the unstrained bulk crystals in HSE06, plus any spin–orbit shift from r²SCAN in VASP, lined up by the atoms' potentials in each slab's middle, and followed to the interface along any field there.", "check_against_measurements": {"summary": "The valence offsets were compared with published measurements on 103 pairs, whatever face was measured, and the conduction offsets on 40, many of them derived from measured gaps. They were 0.91 and 0.93 eV off (root mean square). Half of the valence offsets were within 0.38 eV, but 19 missed by over 1 eV, and the worst by 3.9 eV. Sorted afterwards, those with a face that is said to be made neutral by a partly filled plane, or with a warning of a field, did no better than predicting no change, and those with a gap of over 6 eV were about 1.2 eV off. The work and the dipole are unchecked. About a fifth of the library was added after this comparison: most of its magnets, ordered alloys and semimetals, every crystal of over 24 atoms, and those with Pr, Nd or a noble gas.", "properties": {"valence offset": {"bar": "missed, with a mean error in a change of 0.92 eV, against a bar of 0.35 and 1.76 for predicting no change", "least_change_taken_as_resolved": "0.95 eV"}, "conduction offset": {"bar": "missed, with a mean error in a change of 0.70 eV, against a bar of 0.35 and 1.42 for predicting no change", "least_change_taken_as_resolved": "0.95 eV"}}}, "known_limit": "Our DFT code often warns that a k-mesh, which is shifted off Γ, lacks the crystal's symmetry. For 107 bulk crystals with that warning, the HSE06 gaps were within 0.1 eV of VASP's. Its effect on the slabs is untested.", "warnings": ["Nothing tests how far the two crystals would react in time, or whether this interface could be grown. Other faces, endings or oxygen contents can give very different values."], "caution": "Some of these results are doubtful; see the notes after them.", "substrate": {"formula": "BaTiO3", "space_group": "Amm2", "lattice_lengths_A": [3.972, 5.668, 5.683], "face": "(100)", "cells_in_the_ending": 1, "outer_planes_before_relaxing": "TiO₂, BaO at 2.0 Å", "on_the_relaxed_bare_face": "each element's outermost atom lies at a depth of 0.0 Å for O, 0.1 Å for Ti and 1.9 Å for Ba", "hse06_gap_eV": 3.52, "r2scan_rvv10_gap_without_spin_orbit_coupling_eV": 2.44, "spin_orbit_coupling_included": true, "bare_ionisation_energy_eV": 7.52, "bare_electron_affinity_eV": 4.0}, "film": {"formula": "CuAlO2", "space_group": "R-3m", "lattice_lengths_A": [2.834, 2.834, 16.945], "face": "(01-12)", "cells_in_the_ending": 1, "outer_planes_before_relaxing": "O, CuAl at 0.5 Å, O at 1.0 Å, O at 2.4 Å", "on_the_relaxed_bare_face": "each element's outermost atom lies at a depth of 0.0 Å for O, 0.6 Å for Cu and 0.6 Å for Al", "note": "The lattice lengths are the unstrained crystal's, and the bare levels the strained film's.", "hse06_gap_eV": 3.5, "r2scan_rvv10_gap_without_spin_orbit_coupling_eV": 2.24, "spin_orbit_coupling_included": true, "bare_ionisation_energy_eV": 6.21, "bare_electron_affinity_eV": 2.72}, "fit": "2 cells of CuAlO₂(01-12) on 2 of BaTiO₃(100), with [2-1-10] along [010], in 32.2 Å² and 114 atoms; the film is strained by +0.0% and −3.4% in the plane and +1.7% along its normal", "values": {"valence_offset_eV": 2.26, "conduction_offset_eV": 2.24, "work_of_separation_J_per_m2": 1.69, "shortest_distance_across_A": 1.91, "interface_dipole_eV": 0.95, "alignment": "staggered (type II), with the lower conduction edge in BaTiO₃ and the higher valence edge in CuAlO₂"}, "standard_errors": {}, "definitions": {"valence_offset_eV": "The film's valence edge less the substrate's.", "conduction_offset_eV": "The film's conduction edge less the substrate's.", "work_of_separation_J_per_m2": "The energy to part the interface into two relaxed slabs, with the film still strained.", "shortest_distance_across_A": "The shortest distance between an atom of the substrate and one of the film.", "interface_dipole_eV": "How far joining raises the film's levels against the substrate's, from where a common vacuum level puts them."}, "search": ["the learned potential PET-MAD, with D3's dispersion, relaxed 32 placings of 2 pairs of endings, and has a work of separation of 1.81 J/m² for this one", "BaTiO₃ ends, before relaxing and in one cell of its face, in TiO₂, BaO at 2.0 Å", "CuAlO₂ ends, before relaxing and in one cell of its face, in O, CuAl at 0.5 Å, O at 1.0 Å, O at 2.4 Å"], "other_endings": ["in the same DFT with BaTiO₃ ending in BaO, TiO₂ at 2.0 Å, which ranks 0.86 J/m² behind: valence offset +1.60 eV, conduction offset +1.58 eV, dipole +3.90 eV and work of separation 0.83 J/m², with a bare ionisation energy of 3.91 eV for BaTiO₃ and Al–O nearest across (its joined cell's furthest atom, of O, moved 0.82 Å; less sure, for the start of a reaction or of mixing)"], "bonding": "shortest distance across 1.91 Å (O–Ti, the film's atom first); contacts within 1.17 times their covalent radii and 0.7 Å of both atoms' shortest: O–Ti 3.1 per nm² at 1.91 Å, Al–O 6.2 per nm² at 1.96 Å, Cu–Ti 3.1 per nm² at 2.79 Å", "structure": {"cell_A": [[-4.003, 4.013, 0.0], [-4.024, -4.013, 0.0], [0.0, 0.0, 51.2]], "symbols": "Ba O Ti O O Ba O Ti O O Ba O Ti O O Ba O Ti O O Ba O Ti O O Ba O Ti O O Ba O Ti O O Ba O Ti O O Ba O Ti O O Ba O Ti O O O Cu Al O O Cu Al O O Cu Al O O Cu Al O O Cu Al O O Cu Al O O Cu Al O O Cu Al O O Cu Al O O Cu Al O O Cu Al O O Cu Al O O Cu Al O O Cu Al O O Cu Al O O Cu Al O", "substrate_atoms": 50, "positions_from_the_learned_potential_A": [[-4.01, -0.0, 6.92], [-5.97, -1.95, 6.88], [-2.03, 1.97, 8.77], [-1.97, 0.07, 8.78], [-3.94, 2.05, 8.78], [-4.01, 0.0, 10.82], [-5.97, -1.95, 10.81], [-2.04, 1.97, 12.78], [-1.96, 0.08, 12.78], [-3.93, 2.06, 12.78], [-4.01, 0.01, 14.77], [-5.97, -1.95, 14.77], [-2.04, 1.97, 16.75], [-1.96, 0.08, 16.75], [-3.93, 2.06, 16.75], [-4.01, 0.01, 18.74], [-5.97, -1.95, 18.74], [-2.05, 1.96, 20.7], [-1.95, 0.09, 20.76], [-3.92, 2.07, 20.76], [-4.02, -0.01, 22.74], [-5.88, -1.86, 22.69], [-2.13, 1.88, 24.6], [-1.95, 0.09, 24.5], [-3.92, 2.06, 24.5], [-8.02, -0.0, 6.92], [-1.96, -1.95, 6.88], [-6.04, 1.97, 8.77], [-5.98, 0.07, 8.78], [-3.95, -1.97, 8.78], [-8.02, 0.0, 10.82], [-1.96, -1.95, 10.81], [-6.06, 1.97, 12.78], [-5.97, 0.08, 12.78], [-3.94, -1.96, 12.78], [-8.02, 0.01, 14.77], [-5.96, 2.06, 14.77], [-6.06, 1.97, 16.75], [-5.97, 0.08, 16.75], [-3.94, -1.96, 16.75], [-8.02, 0.01, 18.74], [-5.96, 2.06, 18.74], [-2.06, -2.06, 20.65], [-5.96, 0.11, 20.7], [-3.91, -1.95, 20.69], [-7.99, 0.03, 22.75], [-2.05, -2.04, 22.77], [-1.99, -1.98, 24.6], [-5.87, 0.2, 25.0], [-3.82, -1.86, 25.0], [-4.33, -2.32, 44.32], [-3.1, -1.09, 43.76], [-7.98, 0.04, 43.68], [-1.84, 0.16, 43.25], [-7.75, 0.27, 41.86], [-6.51, 1.5, 41.32], [-1.52, 0.49, 41.35], [-5.29, 2.73, 40.77], [-1.14, 0.86, 39.5], [-3.93, -1.93, 38.94], [-4.92, 3.09, 38.94], [-2.71, -0.71, 38.39], [-0.6, -0.6, 37.1], [-7.4, 0.62, 36.54], [-2.39, -0.38, 36.54], [-6.18, 1.84, 35.99], [-2.07, -0.06, 34.7], [-4.87, -2.86, 34.15], [-5.86, 2.16, 34.15], [-3.64, -1.64, 33.6], [-1.54, -1.53, 32.3], [-4.31, 3.7, 31.75], [-3.32, -1.32, 31.75], [-7.11, 0.91, 31.21], [-2.96, -0.95, 29.93], [-1.73, 0.27, 29.37], [-6.76, 1.26, 29.34], [-4.52, -2.51, 28.83], [-6.38, 1.64, 27.49], [-5.13, 2.88, 27.15], [-4.18, -2.2, 26.88], [-7.98, 0.05, 26.59], [-6.33, -0.32, 44.32], [-5.1, 0.91, 43.76], [-5.98, -1.97, 43.68], [-3.85, 2.17, 43.25], [-5.75, -1.73, 41.86], [-4.51, -0.51, 41.32], [-3.52, 2.49, 41.35], [-3.29, 0.72, 40.77], [-3.14, 2.87, 39.5], [-5.93, 0.08, 38.94], [-2.92, 1.09, 38.94], [-4.71, 1.3, 38.39], [-2.6, 1.41, 37.1], [-5.4, -1.39, 36.54], [-4.39, 1.62, 36.54], [-4.17, -0.17, 35.99], [-4.07, 1.95, 34.7], [-6.87, -0.85, 34.15], [-3.86, 0.15, 34.15], [-5.64, 0.37, 33.6], [-3.54, 0.48, 32.3], [-2.31, 1.69, 31.75], [-5.32, 0.69, 31.75], [-5.11, -1.09, 31.21], [-4.96, 1.05, 29.93], [-3.73, 2.28, 29.37], [-4.76, -0.74, 29.34], [-6.52, -0.51, 28.83], [-4.42, -0.41, 27.5], [-3.16, 0.84, 27.16], [-6.22, -0.16, 26.88], [-5.98, -1.96, 26.52]], "relaxed_positions_A": [[-4.01, -0.0, 6.92], [-5.97, -1.95, 6.88], [-2.03, 1.97, 8.77], [-1.97, 0.07, 8.78], [-3.94, 2.05, 8.78], [-4.01, 0.0, 10.82], [-5.97, -1.95, 10.81], [-2.04, 1.97, 12.78], [-1.96, 0.08, 12.78], [-3.93, 2.06, 12.78], [-4.01, 0.01, 14.77], [-5.97, -1.95, 14.77], [-2.04, 1.97, 16.75], [-1.96, 0.08, 16.75], [-3.93, 2.06, 16.75], [-4.01, 0.01, 18.74], [-5.97, -1.95, 18.74], [-2.05, 1.96, 20.73], [-1.95, 0.09, 20.76], [-3.92, 2.07, 20.76], [-4.03, -0.01, 22.76], [-5.88, -1.86, 22.67], [-2.13, 1.88, 24.61], [-1.95, 0.09, 24.49], [-3.92, 2.07, 24.49], [-8.02, -0.0, 6.92], [-1.96, -1.95, 6.88], [-6.04, 1.97, 8.77], [-5.98, 0.07, 8.78], [-3.95, -1.97, 8.78], [-8.02, 0.0, 10.82], [-1.96, -1.95, 10.81], [-6.06, 1.97, 12.78], [-5.97, 0.08, 12.78], [-3.94, -1.96, 12.78], [-8.02, 0.01, 14.77], [-5.96, 2.06, 14.77], [-6.06, 1.97, 16.75], [-5.97, 0.08, 16.75], [-3.94, -1.96, 16.75], [-8.02, 0.01, 18.74], [-5.96, 2.06, 18.74], [-2.07, -2.06, 20.68], [-5.96, 0.1, 20.69], [-3.91, -1.95, 20.69], [-7.99, 0.03, 22.75], [-2.04, -2.04, 22.75], [-1.99, -1.98, 24.62], [-5.87, 0.21, 25.0], [-3.81, -1.85, 25.0], [-4.36, -2.35, 44.33], [-3.13, -1.12, 43.77], [-8.01, 0.01, 43.69], [-1.88, 0.13, 43.26], [-7.78, 0.25, 41.87], [-6.54, 1.47, 41.33], [-1.55, 0.46, 41.36], [-5.32, 2.7, 40.78], [-1.17, 0.83, 39.51], [-3.96, -1.95, 38.95], [-4.95, 3.06, 38.95], [-2.74, -0.73, 38.4], [-0.63, -0.63, 37.11], [-7.43, 0.59, 36.55], [-2.42, -0.41, 36.55], [-6.21, 1.81, 36.0], [-2.1, -0.09, 34.71], [-4.9, -2.89, 34.16], [-5.89, 2.13, 34.16], [-3.67, -1.67, 33.6], [-1.57, -1.56, 32.31], [-4.34, 3.67, 31.76], [-3.35, -1.34, 31.76], [-7.14, 0.88, 31.2], [-2.97, -0.97, 29.93], [-1.74, 0.27, 29.39], [-6.77, 1.25, 29.36], [-4.54, -2.52, 28.81], [-6.39, 1.64, 27.49], [-5.14, 2.88, 27.13], [-4.18, -2.21, 26.9], [-7.98, 0.04, 26.58], [-6.36, -0.35, 44.33], [-5.13, 0.89, 43.77], [-6.01, -2.0, 43.69], [-3.88, 2.14, 43.26], [-5.78, -1.76, 41.87], [-4.54, -0.53, 41.33], [-3.55, 2.46, 41.36], [-3.32, 0.69, 40.78], [-3.17, 2.84, 39.51], [-5.96, 0.05, 38.95], [-2.95, 1.06, 38.95], [-4.74, 1.27, 38.4], [-2.64, 1.38, 37.11], [-5.43, -1.42, 36.55], [-4.42, 1.59, 36.55], [-4.2, -0.2, 36.0], [-4.1, 1.92, 34.71], [-6.9, -0.88, 34.16], [-3.89, 0.13, 34.16], [-5.67, 0.34, 33.6], [-3.57, 0.45, 32.31], [-2.34, 1.66, 31.76], [-5.35, 0.66, 31.76], [-5.14, -1.12, 31.2], [-4.98, 1.04, 29.93], [-3.74, 2.27, 29.39], [-4.77, -0.75, 29.34], [-6.54, -0.52, 28.81], [-4.42, -0.41, 27.49], [-3.17, 0.84, 27.18], [-6.22, -0.16, 26.9], [-5.99, -1.97, 26.51]], "largest_force_eV_per_A": 0.013}, "notes_on_the_results": {"warnings": ["The slab of BaTiO₃ carries a field, by which its levels are put 0.15 eV lower at the interface than in its middle. The values are less sure for that."]}, "run_times": ["structure search with the learned potential PET-MAD and D3 (114 atoms): 308 s on 16 vCPUs (AMD EPYC).", "r²SCAN+rVV10 potentials and edges of a bulk crystal in our DFT code, 2 runs (4 to 5 atoms): 5 to 17 s each on 16 vCPUs (AMD EPYC, Intel Xeon).", "HSE06 band edges of a bulk crystal in our DFT code, 2 runs (4 to 5 atoms): 6 to 19 s each on 16 vCPUs (AMD EPYC, Intel Xeon).", "r²SCAN+rVV10 relaxation of a slab in our DFT code, 5 runs (50 to 114 atoms): 66 to 879 s each on 16 vCPUs (Intel Xeon).", "r²SCAN+rVV10 single point of a slab in our DFT code, 5 runs (50 to 114 atoms): 32 to 300 s each on 16 vCPUs (Intel Xeon)."]}